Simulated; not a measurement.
{"series": "Adsorption of the disubstituted silanes, SiH2X2, on Si(100)-(2×1), with one Cl on each dimer atom", "what_changes": "the group X", "about": "These values are gathered from the members' own records, and the series may have further members that aren't given here. A pair of members is compared in the methods that have both. The methods disagree on it if two put it in opposite orders, each by more than any stated margin, and it's otherwise too close to tell if one is within that margin. Signs are counted likewise. A percentage is null where the mean size is within the margin. Agreement between methods doesn't show that they're right.", "quantities": [{"quantity": "adsorption energy, in eV", "methods_and_checks": ["Plane-wave PAW DFT, with one adsorbate in a periodic slab's cell. A learned potential proposed the poses, r²SCAN+rVV10 relaxed the best, and the other functionals took its lowest structure, which they relaxed again on metals and left as it was elsewhere, so another form may be lower in them. Each value is for the lowest structure found in which the adsorbate stays whole, counted from the clean slab and the free adsorbate, and is negative for binding. A member that reacted in every start, or in effect in its lowest structure, is missing. Reactions weren't searched for and no barrier was calculated, so a member with no remark on a lower product may be only metastable too. Members can also differ in their cell, as each one's coverage shows, and unlike surfaces in their slab's thickness and in how fully they're ended."], "members": [{"member": "SiH2Cl2", "note": "0.8 per nm²; no bond to the surface; its class is unchecked against measurements", "r²SCAN+rVV10": -0.24, "rev-vdW-DF2": -0.22, "RPBE-D3": -0.23, "HSE06-D3": -0.31, "ωB97M-V": -0.28}, {"member": "SiH2I2", "note": "0.8 per nm²; no bond to the surface; the search also met a lower product of a reaction, at -0.47 eV in r²SCAN+rVV10; its class is unchecked against measurements", "r²SCAN+rVV10": -0.33, "rev-vdW-DF2": -0.31, "RPBE-D3": -0.31, "HSE06-D3": -0.47, "ωB97M-V": -0.39}, {"member": "SiH2(NMe2)2", "note": "0.8 per nm²; no bond to the surface; its class is unchecked against measurements", "r²SCAN+rVV10": -0.42, "rev-vdW-DF2": -0.37, "RPBE-D3": -0.37, "HSE06-D3": -0.44, "ωB97M-V": -0.48}, {"member": "SiH2(NEt2)2", "note": "0.4 per nm²; no bond to the surface; its class is unchecked against measurements", "r²SCAN+rVV10": -0.51, "rev-vdW-DF2": -0.47, "RPBE-D3": -0.47, "HSE06-D3": -0.56, "ωB97M-V": -0.58}, {"member": "SiH2(NHtBu)2", "note": "0.4 per nm²; no bond to the surface; its class is unchecked against measurements", "r²SCAN+rVV10": -0.49, "rev-vdW-DF2": -0.45, "RPBE-D3": -0.45, "HSE06-D3": -0.54, "ωB97M-V": -0.56}], "agreement": {"margin": 0.05, "all methods": {"on_each_member's_sign": {"agree": 5, "disagree": 0}, "on_each_pair's_order": {"agree": 8, "disagree": 0, "too_close_to_tell": 2}}, "rev-vdW-DF2 against r²SCAN+rVV10": {"on_each_member's_sign": {"agree": 5, "disagree": 0}, "on_each_pair's_order": {"agree": 9, "disagree": 0, "too_close_to_tell": 1}, "mean_difference": 0.034, "mean_absolute_difference_as_percent_of_the_mean_size": 8.5, "mean_absolute_difference_in_changes_between_members_as_percent_of_their_mean_size": 11.4}, "RPBE-D3 against r²SCAN+rVV10": {"on_each_member's_sign": {"agree": 5, "disagree": 0}, "on_each_pair's_order": {"agree": 9, "disagree": 0, "too_close_to_tell": 1}, "mean_difference": 0.032, "mean_absolute_difference_as_percent_of_the_mean_size": 8.0, "mean_absolute_difference_in_changes_between_members_as_percent_of_their_mean_size": 14.3}, "HSE06-D3 against r²SCAN+rVV10": {"on_each_member's_sign": {"agree": 5, "disagree": 0}, "on_each_pair's_order": {"agree": 8, "disagree": 0, "too_close_to_tell": 2}, "mean_difference": -0.066, "mean_absolute_difference_as_percent_of_the_mean_size": 16.6, "mean_absolute_difference_in_changes_between_members_as_percent_of_their_mean_size": 37.1}, "ωB97M-V against r²SCAN+rVV10": {"on_each_member's_sign": {"agree": 5, "disagree": 0}, "on_each_pair's_order": {"agree": 9, "disagree": 0, "too_close_to_tell": 1}, "mean_difference": -0.06, "mean_absolute_difference_as_percent_of_the_mean_size": 15.1, "mean_absolute_difference_in_changes_between_members_as_percent_of_their_mean_size": 10.0}}}]}